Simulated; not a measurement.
{"material": "P-1 Te₃SeO₈(001) on P2₁/c PrCuS₂(001)", "family": "junctions of semiconductors and insulators", "design": {"substrate": "PrCuS2", "film": "Te3SeO8", "fit": 1}, "method": "One abrupt interface between two stoichiometric slabs in vacuum, at 0 K, with the film strained to the substrate. Indices are on the axes of each space group's standard setting. Each crystal was relaxed beforehand in r²SCAN+rVV10 in VASP. The learned potential PET-MAD ranked its faces and endings, and with D3 chose the arrangement, and but for magnetic metals and some other magnets set the film's thinning and inner displacements and each slab's far face, which DFT holds as they are. r²SCAN+rVV10 in our DFT code (PAW, 480 eV, dipole correction) relaxed up to 6 Å on each side of the interface, and the same atoms of each slab alone, for up to three pairs of endings. The values are those of the pair with the highest work of separation less the cost of its two cuts, which is the potential's less what the bare slabs gain in DFT. Band edges are those of the unstrained bulk crystals in HSE06, plus any spin–orbit shift from r²SCAN in VASP, lined up by the atoms' potentials in each slab's middle, and followed to the interface along any field there.", "check_against_measurements": {"summary": "The valence offsets were compared with published measurements on 103 pairs, whatever face was measured, and the conduction offsets on 40, many of them derived from measured gaps. They were 0.91 and 0.93 eV off (root mean square). Half of the valence offsets were within 0.38 eV, but 19 missed by over 1 eV, and the worst by 3.9 eV. Sorted afterwards, those with a face that is said to be made neutral by a partly filled plane, or with a warning of a field, did no better than predicting no change, and those with a gap of over 6 eV were about 1.2 eV off. The work and the dipole are unchecked. About a fifth of the library was added after this comparison: most of its magnets, ordered alloys and semimetals, every crystal of over 24 atoms, and those with Pr, Nd or a noble gas.", "properties": {"valence offset": {"bar": "missed, with a mean error in a change of 0.92 eV, against a bar of 0.35 and 1.76 for predicting no change", "least_change_taken_as_resolved": "0.95 eV"}, "conduction offset": {"bar": "missed, with a mean error in a change of 0.70 eV, against a bar of 0.35 and 1.42 for predicting no change", "least_change_taken_as_resolved": "0.95 eV"}}}, "warnings": ["The 4f electrons of Pr are held in the core, as for a trivalent atom, by pslibrary's PAW files with an added f projector that was set by agreement with VASP.", "In real PrCuS₂, 4f levels can lie inside this gap, which may then be narrower, and neither code has them.", "Nothing tests how far the two crystals would react in time, or whether this interface could be grown. Other faces, endings or oxygen contents can give very different values."], "caution": "Some of these results are doubtful; see the notes after them.", "substrate": {"formula": "PrCuS2", "space_group": "P2_1/c", "lattice_lengths_A": [6.531, 7.22, 6.86], "face": "(001)", "cells_in_the_ending": 1, "outer_planes_before_relaxing": "S, Cu at 0.4 Å, PrS at 1.4 Å, PrS at 2.0 Å (the cut goes through a plane of S₂, and leaves it partly filled, with S)", "on_the_relaxed_bare_face": "each element's outermost atom lies at a depth of 0.0 Å for S, 1.3 Å for Pr and 1.4 Å for Cu", "hse06_gap_eV": 2.06, "r2scan_rvv10_gap_without_spin_orbit_coupling_eV": 1.37, "spin_orbit_coupling_included": true, "bare_ionisation_energy_eV": 5.7, "bare_electron_affinity_eV": 3.64}, "film": {"formula": "Te3SeO8", "space_group": "P-1", "lattice_lengths_A": [4.82, 6.884, 11.48], "face": "(001)", "cells_in_the_ending": 1, "outer_planes_before_relaxing": "SeO, O at 0.8 Å, TeO₂ at 1.5 Å, TeO₂ at 2.8 Å", "on_the_relaxed_bare_face": "each element's outermost atom lies at a depth of 0.0 Å for O, 0.2 Å for Se and 1.3 Å for Te", "note": "The lattice lengths are the unstrained crystal's, and the bare levels the strained film's.", "hse06_gap_eV": 3.92, "r2scan_rvv10_gap_without_spin_orbit_coupling_eV": 3.23, "spin_orbit_coupling_included": true, "bare_ionisation_energy_eV": 6.8, "bare_electron_affinity_eV": 2.88}, "fit": "3 cells of Te₃SeO₈(001) on 2 of PrCuS₂(001), with [2-10] along [110], in 94.3 Å² and 256 atoms; the film is strained by +1.1% and −0.2% in the plane and +0.1% along its normal", "values": {"valence_offset_eV": -1.97, "conduction_offset_eV": -0.11, "work_of_separation_J_per_m2": 0.45, "shortest_distance_across_A": 2.42, "interface_dipole_eV": -0.87, "alignment": "between types I and II, as the two conduction edges are nearly level"}, "standard_errors": {}, "definitions": {"valence_offset_eV": "The film's valence edge less the substrate's.", "conduction_offset_eV": "The film's conduction edge less the substrate's.", "work_of_separation_J_per_m2": "The energy to part the interface into two relaxed slabs, with the film still strained.", "shortest_distance_across_A": "The shortest distance between an atom of the substrate and one of the film.", "interface_dipole_eV": "How far joining raises the film's levels against the substrate's, from where a common vacuum level puts them."}, "search": ["the learned potential PET-MAD, with D3's dispersion, relaxed 32 placings, and has a work of separation of 0.54 J/m² for this one", "PrCuS₂ ends, before relaxing and in one cell of its face, in S, Cu at 0.4 Å, PrS at 1.4 Å, PrS at 2.0 Å (the cut goes through a plane of S₂, and leaves it partly filled, with S)", "Te₃SeO₈ ends, before relaxing and in one cell of its face, in SeO, O at 0.8 Å, TeO₂ at 1.5 Å, TeO₂ at 2.8 Å", "the potential has no spin, and was given La in place of Pr"], "other_endings": [], "bonding": "shortest distance across 2.42 Å (O–Pr, the film's atom first); contacts within 1.17 times their covalent radii and 0.7 Å of both atoms' shortest: O–Pr 2.1 per nm² at 2.42–2.44 Å", "structure": {"cell_A": [[6.531, 7.22, 0.0], [-6.531, 7.22, 0.0], [0.0, 0.0, 60.48]], "symbols": "S Cu Pr S S Pr Cu S S Cu Pr S S Pr Cu S S Cu Pr S S Pr Cu S S Cu Pr S S Pr Cu S S Cu Pr S S Pr Cu S S Cu Pr S S Pr Cu S S Cu Pr S S Pr Cu S S Cu Pr S S Pr Cu S S Cu Pr S S Pr Cu S S Cu Pr S S Pr Cu S S Cu Pr S S Pr Cu S S Cu Pr S S Pr Cu S S Cu Pr S S Pr Cu S S Cu Pr S S Pr Cu S O Se O Te O O Te O O Te O O O O Te O O Te O O Te O Se O O Se O Te O O Te O O Te O O O O Te O O Te O O Te O Se O O Se O Te O O Te O O Te O O O O Te O O Te O O Te O Se O O Se O Te O O Te O O Te O O O O Te O O Te O O Te O Se O O Se O Te O O Te O O Te O O O O Te O O Te O O Te O Se O O Se O Te O O Te O O Te O O O O Te O O Te O O Te O Se O", "substrate_atoms": 112, "positions_from_the_learned_potential_A": [[2.63, 5.13, 7.28], [0.99, 4.7, 8.82], [-4.6, 7.47, 8.62], [-0.67, 13.67, 8.89], [0.26, 2.62, 9.06], [-2.19, 11.34, 9.26], [-0.88, 8.35, 10.37], [-3.1, 8.9, 10.53], [2.26, 5.59, 10.72], [0.0, 6.05, 11.1], [1.39, 3.19, 12.02], [-1.22, 11.66, 12.25], [-0.12, 8.05, 12.6], [3.81, 6.86, 12.75], [-1.35, 9.69, 13.71], [-3.58, 9.2, 14.1], [1.79, 5.24, 14.11], [-0.44, 11.97, 14.5], [-5.59, 7.6, 15.45], [4.85, 6.39, 15.63], [-0.58, 10.0, 15.97], [3.33, 3.99, 16.16], [-1.82, 8.36, 17.11], [-4.06, 8.85, 17.5], [1.32, 5.59, 17.51], [-0.92, 13.3, 17.89], [0.46, 3.23, 18.85], [-2.16, 11.66, 19.03], [-1.06, 8.05, 19.37], [2.86, 6.84, 19.56], [-2.3, 9.69, 20.51], [-4.53, 9.2, 20.89], [0.84, 5.24, 20.91], [-1.39, 11.97, 21.29], [-0.01, 7.6, 22.24], [3.9, 6.39, 22.43], [-1.53, 10.0, 22.77], [2.38, 3.99, 22.95], [-2.77, 8.36, 23.9], [-5.0, 8.85, 24.29], [0.37, 5.59, 24.3], [4.67, 6.08, 24.69], [-0.47, 10.49, 25.72], [3.45, 4.44, 25.78], [-2.0, 8.06, 26.11], [1.96, 6.82, 26.4], [-3.32, 9.68, 27.19], [0.98, 1.94, 27.78], [-0.08, 12.54, 28.02], [4.22, 4.8, 27.97], [-0.99, 7.73, 29.01], [3.02, 6.27, 29.24], [-2.49, 10.08, 29.32], [1.49, 3.87, 30.04], [-4.1, 8.36, 29.45], [1.02, 1.31, 31.21], [-3.9, 5.13, 7.28], [0.99, 11.92, 8.82], [1.93, 7.47, 8.62], [-0.67, 6.45, 8.89], [0.26, 9.84, 9.06], [-2.19, 4.12, 9.26], [-0.88, 1.13, 10.37], [3.43, 8.9, 10.53], [-4.27, 5.59, 10.72], [0.0, 13.27, 11.1], [1.39, 10.42, 12.02], [-1.22, 4.44, 12.25], [-0.12, 0.83, 12.6], [-2.72, 6.86, 12.75], [-1.35, 2.47, 13.71], [2.95, 9.2, 14.1], [1.79, 12.46, 14.11], [-0.44, 4.75, 14.5], [0.94, 7.6, 15.45], [-1.68, 6.39, 15.63], [-0.58, 2.78, 15.97], [-3.2, 3.99, 16.16], [4.71, 8.36, 17.11], [2.48, 8.85, 17.5], [1.32, 12.81, 17.51], [-0.92, 6.08, 17.89], [0.46, 10.45, 18.85], [-2.16, 4.44, 19.03], [5.47, 8.05, 19.37], [-3.67, 6.84, 19.56], [4.23, 9.69, 20.51], [2.0, 9.2, 20.89], [0.84, 12.46, 20.91], [-1.39, 4.75, 21.29], [-0.01, 0.38, 22.24], [-2.63, 6.39, 22.43], [-1.53, 2.78, 22.77], [2.38, 11.21, 22.95], [3.76, 8.36, 23.9], [1.53, 8.85, 24.29], [0.37, 12.81, 24.3], [-1.86, 6.08, 24.69], [-0.46, 3.25, 25.71], [-3.08, 4.44, 25.79], [4.58, 8.03, 26.1], [-4.66, 6.81, 26.42], [3.36, 9.65, 27.25], [1.12, 9.25, 27.69], [-0.02, 5.25, 27.92], [-2.23, 4.72, 27.96], [5.54, 7.65, 29.51], [-3.41, 6.27, 29.13], [-2.44, 2.84, 29.45], [1.56, 11.25, 30.03], [2.36, 8.39, 29.5], [0.64, 8.78, 30.99], [-3.1, 10.52, 53.2], [-1.97, 9.27, 52.94], [-0.58, 10.12, 52.39], [2.05, 9.13, 51.84], [1.01, 7.53, 51.81], [-2.53, 8.5, 51.54], [-0.31, 6.55, 50.6], [3.23, 3.8, 50.41], [1.08, 10.08, 50.3], [-3.09, 9.48, 49.19], [-1.24, 9.97, 49.17], [0.61, 7.41, 48.99], [2.87, 3.46, 47.79], [-1.79, 8.14, 47.58], [0.08, 8.59, 47.58], [-4.08, 7.96, 46.39], [0.24, 7.07, 46.32], [-2.71, 11.44, 46.18], [-0.62, 9.59, 45.24], [2.59, 3.19, 44.96], [1.41, 6.5, 44.92], [-2.35, 7.75, 44.33], [-1.09, 8.8, 43.8], [0.21, 7.72, 43.54], [1.55, 5.32, 42.04], [2.83, 4.22, 41.78], [-2.43, 7.66, 41.24], [0.33, 6.5, 40.63], [-0.82, 9.79, 40.6], [2.36, 8.26, 40.34], [-2.08, 8.78, 39.39], [1.5, 5.94, 39.24], [-0.72, 7.43, 39.16], [1.67, 9.22, 37.99], [-2.99, 7.27, 37.99], [-1.12, 9.53, 37.77], [1.07, 5.63, 36.64], [-3.58, 10.18, 36.43], [-1.73, 10.68, 36.38], [0.66, 7.79, 35.32], [-1.56, 9.12, 35.21], [1.96, 6.41, 35.0], [-3.36, 6.4, 34.11], [0.6, 10.3, 33.82], [-0.35, 8.66, 33.74], [2.26, 7.63, 33.27], [-2.2, 11.22, 32.22], [-2.03, 9.57, 32.63], [-3.1, 5.71, 53.2], [-1.97, 4.45, 52.94], [-0.58, 5.3, 52.39], [2.05, 4.31, 51.84], [1.01, 2.71, 51.81], [-2.53, 3.69, 51.54], [-0.31, 1.74, 50.6], [-3.3, 6.21, 50.41], [1.08, 5.26, 50.3], [-3.09, 4.67, 49.19], [-1.24, 5.16, 49.17], [0.61, 2.6, 48.99], [-3.66, 5.87, 47.79], [-1.79, 3.33, 47.58], [0.08, 3.78, 47.58], [2.45, 10.37, 46.39], [0.24, 2.26, 46.32], [-2.71, 6.62, 46.18], [-0.62, 4.78, 45.24], [-3.94, 5.6, 44.96], [1.41, 1.69, 44.92], [-2.35, 2.94, 44.33], [-1.09, 3.99, 43.8], [0.21, 2.91, 43.54], [-4.98, 7.73, 42.04], [-3.7, 6.63, 41.78], [-2.43, 2.84, 41.24], [0.33, 1.69, 40.63], [-0.82, 4.97, 40.6], [2.36, 3.44, 40.34], [-2.08, 3.97, 39.39], [-5.03, 8.35, 39.24], [-0.72, 2.62, 39.16], [1.67, 4.41, 37.99], [3.54, 9.68, 37.99], [-1.12, 4.72, 37.77], [-5.27, 8.07, 36.56], [-3.62, 5.26, 36.6], [-1.79, 5.89, 36.44], [0.86, 3.27, 35.09], [-1.61, 4.35, 35.19], [-4.61, 8.93, 34.94], [4.11, 9.34, 34.08], [0.45, 5.66, 33.8], [-0.48, 4.01, 33.68], [2.65, 4.14, 32.1], [-3.15, 6.15, 32.45], [-1.78, 5.07, 32.38], [3.43, 8.12, 53.2], [4.56, 6.86, 52.94], [5.95, 7.71, 52.39], [-4.48, 6.72, 51.84], [1.01, 12.34, 51.81], [4.0, 6.1, 51.54], [-0.31, 11.37, 50.6], [3.23, 8.61, 50.41], [-5.45, 7.67, 50.3], [3.44, 7.08, 49.19], [5.29, 7.57, 49.17], [0.61, 12.22, 48.99], [2.87, 8.28, 47.79], [4.74, 5.74, 47.58], [0.08, 13.41, 47.58], [2.45, 5.55, 46.39], [0.24, 11.89, 46.32], [3.82, 9.03, 46.18], [5.91, 7.18, 45.24], [2.59, 8.01, 44.96], [1.41, 11.31, 44.92], [4.18, 5.34, 44.33], [5.44, 6.39, 43.8], [0.21, 12.53, 43.54], [1.55, 10.13, 42.04], [2.83, 9.03, 41.78], [4.1, 5.25, 41.24], [0.33, 11.32, 40.63], [5.71, 7.38, 40.6], [-4.17, 5.85, 40.34], [4.45, 6.38, 39.39], [1.5, 10.75, 39.24], [-0.72, 12.24, 39.16], [-4.86, 6.82, 37.99], [3.54, 4.87, 37.99], [5.41, 7.12, 37.77], [1.18, 10.42, 36.52], [2.94, 7.79, 36.47], [4.77, 8.3, 36.38], [0.6, 12.67, 35.22], [4.84, 6.76, 35.13], [1.96, 11.37, 35.0], [-1.95, 11.94, 33.78], [0.29, 0.93, 34.17], [-0.46, 13.62, 33.69], [-4.41, 5.02, 32.17], [3.51, 8.64, 32.67], [4.72, 7.45, 32.25]], "relaxed_positions_A": [[2.63, 5.13, 7.28], [0.99, 4.7, 8.82], [-4.6, 7.47, 8.62], [-0.67, 13.67, 8.89], [0.26, 2.62, 9.06], [-2.19, 11.34, 9.26], [-0.88, 8.35, 10.37], [-3.1, 8.9, 10.53], [2.26, 5.59, 10.72], [0.0, 6.05, 11.1], [1.39, 3.19, 12.02], [-1.22, 11.66, 12.25], [-0.12, 8.05, 12.6], [3.81, 6.86, 12.75], [-1.35, 9.69, 13.71], [-3.58, 9.2, 14.1], [1.79, 5.24, 14.11], [-0.44, 11.97, 14.5], [-5.59, 7.6, 15.45], [4.85, 6.39, 15.63], [-0.58, 10.0, 15.97], [3.33, 3.99, 16.16], [-1.82, 8.36, 17.11], [-4.06, 8.85, 17.5], [1.32, 5.59, 17.51], [-0.92, 13.3, 17.89], [0.46, 3.23, 18.85], [-2.16, 11.66, 19.03], [-1.06, 8.05, 19.37], [2.86, 6.84, 19.56], [-2.3, 9.69, 20.51], [-4.53, 9.2, 20.89], [0.84, 5.24, 20.91], [-1.39, 11.97, 21.29], [-0.01, 7.6, 22.24], [3.9, 6.39, 22.43], [-1.53, 10.0, 22.77], [2.38, 3.99, 22.95], [-2.77, 8.36, 23.9], [-5.0, 8.85, 24.29], [0.37, 5.59, 24.3], [4.67, 6.08, 24.69], [-0.48, 10.49, 25.64], [3.44, 4.43, 25.75], [-1.99, 8.06, 26.11], [1.96, 6.82, 26.38], [-3.27, 9.69, 27.2], [1.01, 1.98, 27.7], [-0.07, 12.53, 27.93], [4.23, 4.78, 27.96], [-1.01, 7.75, 28.88], [3.06, 6.27, 29.24], [-2.5, 10.08, 29.34], [1.49, 3.87, 29.9], [-4.06, 8.33, 29.54], [0.89, 1.35, 31.13], [-3.9, 5.13, 7.28], [0.99, 11.92, 8.82], [1.93, 7.47, 8.62], [-0.67, 6.45, 8.89], [0.26, 9.84, 9.06], [-2.19, 4.12, 9.26], [-0.88, 1.13, 10.37], [3.43, 8.9, 10.53], [-4.27, 5.59, 10.72], [0.0, 13.27, 11.1], [1.39, 10.42, 12.02], [-1.22, 4.44, 12.25], [-0.12, 0.83, 12.6], [-2.72, 6.86, 12.75], [-1.35, 2.47, 13.71], [2.95, 9.2, 14.1], [1.79, 12.46, 14.11], [-0.44, 4.75, 14.5], [0.94, 7.6, 15.45], [-1.68, 6.39, 15.63], [-0.58, 2.78, 15.97], [-3.2, 3.99, 16.16], [4.71, 8.36, 17.11], [2.48, 8.85, 17.5], [1.32, 12.81, 17.51], [-0.92, 6.08, 17.89], [0.46, 10.45, 18.85], [-2.16, 4.44, 19.03], [5.47, 8.05, 19.37], [-3.67, 6.84, 19.56], [4.23, 9.69, 20.51], [2.0, 9.2, 20.89], [0.84, 12.46, 20.91], [-1.39, 4.75, 21.29], [-0.01, 0.38, 22.24], [-2.63, 6.39, 22.43], [-1.53, 2.78, 22.77], [2.38, 11.21, 22.95], [3.76, 8.36, 23.9], [1.53, 8.85, 24.29], [0.37, 12.81, 24.3], [-1.86, 6.08, 24.69], [-0.48, 3.25, 25.64], [-3.09, 4.44, 25.76], [4.58, 8.02, 26.14], [-4.63, 6.82, 26.39], [3.38, 9.65, 27.27], [1.11, 9.26, 27.65], [-0.02, 5.27, 27.86], [-2.22, 4.69, 27.97], [5.55, 7.71, 29.24], [-3.41, 6.27, 29.11], [-2.47, 2.85, 29.47], [1.54, 11.23, 29.9], [2.34, 8.35, 29.52], [0.56, 8.8, 30.95], [-3.15, 10.5, 53.12], [-2.02, 9.24, 52.86], [-0.63, 10.09, 52.31], [2.0, 9.1, 51.76], [0.97, 7.5, 51.73], [-2.58, 8.48, 51.46], [-0.36, 6.53, 50.52], [3.18, 3.77, 50.34], [1.03, 10.05, 50.22], [-3.14, 9.46, 49.11], [-1.29, 9.95, 49.09], [0.56, 7.38, 48.91], [2.82, 3.44, 47.71], [-1.84, 8.12, 47.5], [0.03, 8.57, 47.5], [-4.13, 7.93, 46.31], [0.2, 7.05, 46.24], [-2.76, 11.41, 46.1], [-0.67, 9.56, 45.16], [2.54, 3.17, 44.88], [1.36, 6.47, 44.84], [-2.4, 7.72, 44.25], [-1.14, 8.77, 43.72], [0.16, 7.69, 43.46], [1.5, 5.29, 41.96], [2.79, 4.19, 41.7], [-2.48, 7.63, 41.16], [0.28, 6.48, 40.56], [-0.87, 9.76, 40.52], [2.31, 8.23, 40.26], [-2.13, 8.76, 39.31], [1.45, 5.91, 39.16], [-0.77, 7.4, 39.08], [1.63, 9.2, 37.91], [-3.04, 7.25, 37.91], [-1.17, 9.5, 37.69], [1.02, 5.58, 36.57], [-3.64, 10.15, 36.38], [-1.8, 10.62, 36.28], [0.61, 7.76, 35.21], [-1.63, 9.08, 35.14], [1.86, 6.38, 34.91], [-3.48, 6.34, 34.06], [0.52, 10.25, 33.78], [-0.45, 8.64, 33.62], [2.19, 7.56, 33.16], [-2.3, 11.2, 32.16], [-2.11, 9.54, 32.6], [-3.15, 5.68, 53.12], [-2.02, 4.43, 52.86], [-0.63, 5.28, 52.31], [2.0, 4.29, 51.76], [0.97, 2.69, 51.73], [-2.58, 3.66, 51.46], [-0.36, 1.71, 50.52], [-3.35, 6.18, 50.34], [1.03, 5.24, 50.22], [-3.14, 4.64, 49.11], [-1.29, 5.13, 49.09], [0.56, 2.57, 48.91], [-3.71, 5.84, 47.71], [-1.84, 3.3, 47.5], [0.03, 3.75, 47.5], [2.4, 10.34, 46.31], [0.2, 2.23, 46.24], [-2.76, 6.6, 46.1], [-0.67, 4.75, 45.16], [-3.99, 5.57, 44.88], [1.36, 1.66, 44.84], [-2.4, 2.91, 44.25], [-1.14, 3.96, 43.72], [0.16, 2.88, 43.46], [-5.03, 7.7, 41.96], [-3.75, 6.6, 41.7], [-2.48, 2.82, 41.16], [0.28, 1.66, 40.56], [-0.87, 4.95, 40.52], [2.31, 3.42, 40.26], [-2.13, 3.94, 39.31], [-5.08, 8.32, 39.16], [-0.77, 2.59, 39.08], [1.63, 4.38, 37.91], [3.5, 9.66, 37.91], [-1.17, 4.69, 37.69], [-5.31, 8.03, 36.49], [-3.68, 5.23, 36.55], [-1.87, 5.83, 36.35], [0.77, 3.19, 35.01], [-1.68, 4.28, 35.15], [-4.7, 8.86, 34.84], [4.01, 9.28, 34.01], [0.35, 5.6, 33.76], [-0.57, 3.96, 33.62], [2.57, 4.11, 32.06], [-3.24, 6.1, 32.39], [-1.87, 5.0, 32.36], [3.38, 8.09, 53.12], [4.51, 6.83, 52.86], [5.9, 7.68, 52.31], [-4.53, 6.69, 51.76], [0.97, 12.31, 51.73], [3.95, 6.07, 51.46], [-0.36, 11.34, 50.52], [3.18, 8.59, 50.34], [-5.5, 7.64, 50.22], [3.39, 7.05, 49.11], [5.25, 7.54, 49.09], [0.56, 12.2, 48.91], [2.82, 8.25, 47.71], [4.69, 5.71, 47.5], [0.03, 13.38, 47.5], [2.4, 5.53, 46.31], [0.2, 11.86, 46.24], [3.78, 9.0, 46.1], [5.86, 7.16, 45.16], [2.54, 7.98, 44.88], [1.36, 11.29, 44.84], [4.13, 5.32, 44.25], [5.39, 6.37, 43.72], [0.16, 12.51, 43.46], [1.5, 10.11, 41.96], [2.79, 9.01, 41.7], [4.05, 5.23, 41.16], [0.28, 11.29, 40.56], [5.67, 7.35, 40.52], [-4.22, 5.82, 40.26], [4.4, 6.35, 39.31], [1.45, 10.73, 39.16], [-0.77, 12.22, 39.08], [-4.9, 6.79, 37.91], [3.5, 4.84, 37.91], [5.36, 7.1, 37.69], [1.13, 10.37, 36.46], [2.88, 7.75, 36.43], [4.71, 8.24, 36.28], [0.52, 12.6, 35.17], [4.77, 6.7, 35.08], [1.86, 11.31, 34.92], [-2.03, 11.9, 33.74], [0.21, 0.86, 34.12], [-0.54, 13.55, 33.63], [-4.49, 4.98, 32.08], [3.47, 8.53, 32.6], [4.68, 7.33, 32.26]], "largest_force_eV_per_A": 0.105}, "notes_on_the_results": {"warnings": ["PrCuS₂'s bare levels, and so the dipole, are those of its partly filled plane, and may be far from a real surface's. So may the line-up, where the crystals hardly bond.", "The joined cell has rearranged, moving an atom of Cu in PrCuS₂ by 1.3 Å and an atom of O in Te₃SeO₈ by 1.8 Å, and another search could end elsewhere."]}, "run_times": ["structure search with the learned potential PET-MAD and D3 (256 atoms): 792 s on 16 vCPUs (Intel Xeon).", "r²SCAN+rVV10 potentials and edges of a bulk crystal in our DFT code, 2 runs (16 to 24 atoms): 10 to 13 s each on 16 vCPUs (AMD EPYC).", "HSE06 band edges of a bulk crystal in our DFT code (16 atoms): 38 s on 16 vCPUs (Intel Xeon).", "HSE06 band edges of a bulk crystal in our DFT code (24 atoms): 25 s on 16 vCPUs (AMD EPYC).", "r²SCAN+rVV10 relaxation of a slab in our DFT code, 3 runs (112 to 256 atoms): 251 to 4,078 s each on 16 vCPUs (Intel Xeon).", "r²SCAN+rVV10 single point of a slab in our DFT code, 3 runs (112 to 256 atoms): 64 to 620 s each on 16 vCPUs (Intel Xeon)."]}